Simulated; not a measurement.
{"material": "Fm-3m ThGe(100) on F-43m HfPdSn(110)", "family": "metals on semiconductors and insulators", "design": {"substrate": "HfPdSn", "film": "ThGe", "fit": 1}, "method": "One abrupt interface between two stoichiometric slabs in vacuum, at 0 K, with the film strained to the substrate. Indices are on the axes of each space group's standard setting. Each crystal was relaxed beforehand in r²SCAN+rVV10 in VASP. The learned potential PET-MAD ranked its faces and endings, and with D3 chose the arrangement, and but for magnetic metals and some other magnets set the film's thinning and inner displacements and each slab's far face, which DFT holds as they are. r²SCAN+rVV10 in our DFT code (PAW, 480 eV, dipole correction) relaxed up to 6 Å on each side of the interface, and the same atoms of each slab alone, for up to three pairs of endings. The values are those of the pair with the highest work of separation less the cost of its two cuts, which is the potential's less what the bare slabs gain in DFT. Band edges are those of the unstrained bulk crystals in HSE06, plus any spin–orbit shift from r²SCAN in VASP, lined up by the atoms' potentials in each slab's middle, and followed to the interface along any field there.", "check_against_measurements": {"summary": "The barriers were compared with published measurements on 249 pairs, whatever face was measured and with a pair's two barriers related by its measured gap, and were 0.45 eV off for electrons and 0.53 for holes (root mean square), with the largest misses on wide gaps. Their differences between two substrates under one metal beat predicting none, though for electrons only narrowly without the gaps of over 5 eV, but those between two metals on one substrate didn't: they were 0.44 eV off against 0.38, though 70% of those measured at 0.2 eV or more had the right sign. The works were compared with those of 62 pairs, mostly from liquid drops on ceramics or glass and then raised by 28% (the median by which the solid metals' calculated surface energies exceed their liquids' measured surface tensions), and were 0.76 J/m² too high on average, most of all on nitrides, SiC and diamond, and their differences were worse than predicting none (1.04 against 0.54 J/m²). The dipole is unchecked. Where two metals' barriers were calculated to differ by 0.65 eV or more, the measured difference was typically a third of that, so a ranking of metals is the calculation's, and may not hold in real contacts. The 25 electron barriers that were calculated at 0.6 eV or less, with 1.5 eV or more for holes, were 0.5 eV too low on average. About a fifth of the library was added after this comparison: most of its magnets, ordered alloys and semimetals, every crystal of over 24 atoms, and those with Pr, Nd or a noble gas. Eleven electron barriers with those metals, seven of them Cr's, were then 0.77 eV off, or 0.43 without Cr on BN, which was 2.2 eV too low. Three more were stopped unfinished.", "properties": {"electron barrier": {"bar": "missed, with an error in a change of substrate of 0.63 eV, against a bar of 0.40 and 1.31 for predicting no change", "least_change_taken_as_resolved": "0.65 eV"}, "hole barrier": {"bar": "missed, with an error in a change of substrate of 0.80 eV, against a bar of 0.40 and 1.71 for predicting no change", "least_change_taken_as_resolved": "0.8 eV"}}, "failed": {"a barrier's change between two metals on one substrate": "an error of 0.44 eV, against a bar of 0.40 and 0.38 for predicting no change", "work of separation": "an error in a change of 1.04 J/m², against a bar of 0.45 and 0.54 for predicting no change"}}, "known_limit": "Against measurements of liquid metals on crystals with a gap, this method's works of separation did worse than predicting no change. They are those of ideal, clean faces, and can be many times the measured ones, above all on diamond, SiC and nitrides. Our DFT code often warns that a k-mesh, which is shifted off Γ, lacks the crystal's symmetry. For 107 bulk crystals with that warning, the HSE06 gaps were within 0.1 eV of VASP's. Its effect on the slabs is untested.", "warnings": ["Nothing tests how far the two crystals would react in time, or whether this interface could be grown. Other faces, endings or oxygen contents can give very different values."], "caution": "Some of these results are doubtful; see the notes after them.", "substrate": {"formula": "HfPdSn", "space_group": "F-43m", "lattice_lengths_A": [6.301, 6.301, 6.301], "face": "(110)", "cells_in_the_ending": 1, "outer_planes_before_relaxing": "HfPdSn, HfPdSn at 2.2 Å", "on_the_relaxed_bare_face": "each element's outermost atom lies at a depth of 0.0 Å for Sn, 0.3 Å for Pd and 0.3 Å for Hf", "hse06_gap_eV": 0.58, "r2scan_rvv10_gap_without_spin_orbit_coupling_eV": 0.48, "spin_orbit_coupling_included": true, "bare_ionisation_energy_eV": 4.67, "bare_electron_affinity_eV": 4.09}, "film": {"formula": "ThGe", "space_group": "Fm-3m", "lattice_lengths_A": [6.074, 6.074, 6.074], "face": "(100)", "cells_in_the_ending": 1, "outer_planes_before_relaxing": "ThGe, ThGe at 3.0 Å", "on_the_relaxed_bare_face": "each element's outermost atom lies at a depth of 0.0 Å for Ge and 0.1 Å for Th", "note": "The lattice lengths are the unstrained crystal's, and the bare levels the strained film's.", "bare_work_function_eV": 3.91}, "fit": "3 cells of ThGe(100) on 2 of HfPdSn(110), with [011] along [1-10], in 56.1 Å² and 84 atoms; the film is strained by +3.7% and −2.2% in the plane and +0.1% along its normal", "values": {"electron_barrier_eV": 0.29, "hole_barrier_eV": 0.29, "work_of_separation_J_per_m2": 2.46, "shortest_distance_across_A": 2.68, "interface_dipole_eV": -0.47}, "standard_errors": {}, "definitions": {"electron_barrier_eV": "The substrate's conduction edge less the Fermi level.", "hole_barrier_eV": "The Fermi level less the substrate's valence edge.", "work_of_separation_J_per_m2": "The energy to part the interface into two relaxed slabs, with the film still strained.", "shortest_distance_across_A": "The shortest distance between an atom of the substrate and one of the film.", "interface_dipole_eV": "How far joining raises the film's levels against the substrate's, from where a common vacuum level puts them."}, "search": ["the learned potential PET-MAD, with D3's dispersion, relaxed 32 placings, and has a work of separation of 2.45 J/m² for this one", "HfPdSn ends, before relaxing and in one cell of its face, in HfPdSn, HfPdSn at 2.2 Å", "ThGe ends, before relaxing and in one cell of its face, in ThGe, ThGe at 3.0 Å"], "other_endings": [], "bonding": "shortest distance across 2.68 Å (Ge–Hf, the film's atom first); contacts within 1.17 times their covalent radii and 0.7 Å of both atoms' shortest: Ge–Hf 5.3 per nm² at 2.68–3.11 Å, Ge–Sn 3.6 per nm² at 2.71–2.86 Å, Th–Pd 5.3 per nm² at 2.86–3.51 Å, Th–Sn 3.6 per nm² at 3.45 Å, Th–Hf 3.6 per nm² at 3.53 Å", "structure": {"cell_A": [[4.456, 0.0, 0.0], [0.0, 12.602, 0.0], [0.0, 0.0, 46.08]], "symbols": "Hf Pd Sn Hf Pd Sn Hf Pd Sn Hf Pd Sn Hf Pd Sn Hf Pd Sn Hf Pd Sn Hf Pd Sn Hf Pd Sn Hf Pd Sn Hf Pd Sn Hf Pd Sn Hf Pd Sn Hf Pd Sn Hf Pd Sn Hf Pd Sn Hf Pd Sn Hf Pd Sn Hf Pd Sn Hf Pd Sn Th Ge Th Ge Th Ge Th Ge Th Ge Th Ge Th Ge Th Ge Th Ge Th Ge Th Ge Th Ge", "substrate_atoms": 60, "positions_from_the_learned_potential_A": [[2.23, 3.12, 7.38], [0.0, 1.55, 7.35], [2.23, 12.5, 7.07], [0.0, 0.0, 9.45], [2.23, 4.73, 9.53], [4.46, 3.16, 9.5], [2.23, 3.15, 11.73], [0.0, 1.58, 11.73], [2.23, 0.0, 11.73], [4.46, 0.0, 13.96], [2.23, 4.73, 13.96], [0.0, 3.15, 13.96], [2.23, 3.15, 16.18], [0.0, 1.58, 16.18], [2.23, 0.0, 16.18], [0.0, 0.0, 18.41], [2.23, 4.73, 18.41], [4.46, 3.15, 18.41], [2.23, 3.15, 20.64], [4.46, 1.58, 20.64], [2.23, 0.0, 20.64], [0.0, 0.01, 22.89], [2.23, 4.7, 22.85], [4.45, 3.13, 22.88], [2.23, 3.13, 25.08], [4.45, 1.56, 25.15], [2.23, 12.58, 25.18], [4.46, 12.53, 27.43], [2.23, 4.8, 27.14], [4.45, 3.25, 27.29], [2.23, 9.42, 7.38], [0.0, 7.85, 7.35], [2.23, 6.2, 7.07], [0.0, 6.3, 9.45], [2.23, 11.03, 9.53], [4.46, 9.46, 9.5], [2.23, 9.45, 11.73], [0.0, 7.88, 11.73], [2.23, 6.3, 11.73], [4.46, 6.3, 13.96], [2.23, 11.03, 13.96], [0.0, 9.45, 13.96], [2.23, 9.45, 16.18], [0.0, 7.88, 16.18], [2.23, 6.3, 16.18], [0.0, 6.3, 18.41], [2.23, 11.03, 18.41], [4.46, 9.45, 18.41], [2.23, 9.45, 20.64], [4.46, 7.88, 20.64], [2.23, 6.3, 20.64], [0.0, 6.28, 22.82], [2.23, 11.06, 22.88], [4.45, 9.49, 22.83], [2.23, 9.45, 25.08], [4.45, 7.89, 24.96], [2.23, 6.35, 25.0], [4.45, 6.34, 27.28], [2.23, 10.96, 27.36], [4.45, 9.31, 27.28], [0.0, 1.96, 38.84], [2.23, 4.06, 39.01], [2.23, 4.07, 35.9], [0.0, 1.97, 35.91], [0.0, 1.97, 32.9], [2.23, 4.06, 32.88], [2.23, 4.05, 29.92], [0.0, 1.83, 29.58], [0.0, 10.36, 38.84], [2.23, 12.46, 39.01], [2.23, 12.47, 35.9], [0.0, 10.37, 35.91], [0.0, 10.37, 32.9], [2.23, 12.48, 32.98], [2.23, 12.49, 30.13], [0.0, 10.5, 29.8], [0.0, 6.16, 38.84], [2.23, 8.26, 39.01], [2.23, 8.27, 35.9], [0.0, 6.17, 35.91], [0.0, 6.16, 32.91], [2.23, 8.27, 32.77], [2.22, 8.28, 29.68], [4.45, 6.2, 29.94]], "relaxed_positions_A": [[2.23, 3.12, 7.38], [0.0, 1.55, 7.35], [2.23, 12.5, 7.07], [0.0, 0.0, 9.45], [2.23, 4.73, 9.53], [4.46, 3.16, 9.5], [2.23, 3.15, 11.73], [0.0, 1.58, 11.73], [2.23, 0.0, 11.73], [4.46, 0.0, 13.96], [2.23, 4.73, 13.96], [0.0, 3.15, 13.96], [2.23, 3.15, 16.18], [0.0, 1.58, 16.18], [2.23, 0.0, 16.18], [0.0, 0.0, 18.41], [2.23, 4.73, 18.41], [4.46, 3.15, 18.41], [2.23, 3.15, 20.64], [4.46, 1.58, 20.64], [2.23, 0.0, 20.64], [0.0, 0.01, 22.9], [2.23, 4.7, 22.85], [4.46, 3.13, 22.88], [2.23, 3.15, 25.09], [4.46, 1.56, 25.15], [2.23, 12.59, 25.18], [4.46, 12.58, 27.44], [2.23, 4.81, 27.15], [4.46, 3.24, 27.3], [2.23, 9.42, 7.38], [0.0, 7.85, 7.35], [2.23, 6.2, 7.07], [0.0, 6.3, 9.45], [2.23, 11.03, 9.53], [4.46, 9.46, 9.5], [2.23, 9.45, 11.73], [0.0, 7.88, 11.73], [2.23, 6.3, 11.73], [4.46, 6.3, 13.96], [2.23, 11.03, 13.96], [0.0, 9.45, 13.96], [2.23, 9.45, 16.18], [0.0, 7.88, 16.18], [2.23, 6.3, 16.18], [0.0, 6.3, 18.41], [2.23, 11.03, 18.41], [4.46, 9.45, 18.41], [2.23, 9.45, 20.64], [4.46, 7.88, 20.64], [2.23, 6.3, 20.64], [0.0, 6.29, 22.84], [2.23, 11.06, 22.9], [4.46, 9.48, 22.85], [2.23, 9.45, 25.12], [4.46, 7.89, 24.99], [2.23, 6.36, 25.0], [4.46, 6.33, 27.32], [2.23, 11.02, 27.43], [4.46, 9.34, 27.3], [-0.0, 2.05, 38.89], [2.23, 4.15, 39.07], [2.23, 4.15, 35.96], [-0.0, 2.05, 35.96], [0.0, 2.08, 32.97], [2.23, 4.15, 32.93], [2.23, 4.2, 29.94], [0.0, 1.95, 29.68], [-0.0, 10.45, 38.89], [2.23, 12.55, 39.07], [2.23, 12.56, 35.96], [-0.0, 10.46, 35.96], [0.0, 10.42, 32.92], [2.23, 12.56, 33.03], [2.23, 12.59, 30.18], [0.0, 10.61, 29.86], [-0.0, 6.25, 38.89], [2.23, 8.35, 39.07], [2.23, 8.36, 35.96], [-0.0, 6.26, 35.96], [0.0, 6.28, 32.94], [2.23, 8.37, 32.88], [2.23, 8.4, 29.76], [4.46, 6.28, 30.0]], "largest_force_eV_per_A": 0.011}, "notes_on_the_results": {"warnings": ["Alone, the slab of HfPdSn has states deep in its gap, as a face that isn't fully reconstructed does. Its bare levels, the dipole and the work may therefore be far from a real surface's, and so may the line-up where the crystals hardly bond."]}, "run_times": ["structure search with the learned potential PET-MAD and D3 (84 atoms): 146 s on 16 vCPUs (AMD EPYC).", "r²SCAN+rVV10 potentials and edges of a bulk crystal in our DFT code (3 atoms): 12 s on 16 vCPUs (Intel Xeon).", "HSE06 band edges of a bulk crystal in our DFT code (3 atoms): 8 s on 16 vCPUs (AMD EPYC).", "r²SCAN+rVV10 relaxation of a slab in our DFT code, 3 runs (24 to 84 atoms): 109 to 1,447 s each on 16 vCPUs (Intel Xeon).", "r²SCAN+rVV10 single point of a slab in our DFT code, 3 runs (24 to 84 atoms): 39 to 469 s each on 16 vCPUs (AMD EPYC, Intel Xeon)."]}